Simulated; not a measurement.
{"material": "amorphous Si₈₉Sc₁₁ oxide", "family": "silicate, aluminate and oxynitride glasses", "design": {"Al": 0, "Mg": 0, "Sr": 0, "La": 0, "Y": 0, "Sc": 11, "Ta": 0, "Ti": 0, "nitrogen": 0}, "nominal_atomic_percent": {"Si": 30.22, "Sc": 3.73, "O": 66.04}, "method": "One small cell of this glass, which a learned potential quenched from the melt. r²SCAN in the DFT code relaxed the atoms without spin, in a cell whose volume the potential had set, and HSE06 was run on the result. A gap lies between a cell's highest filled and lowest empty levels at Γ, so tail and defect states count. The formation energy is from the elements' crystals and O₂ and N₂ molecules, with no correction. The quench is many orders of magnitude faster than any real melt's, and the glass has no hydrogen or pores, so a deposited film may be denser or lighter. This composition may crystallise or unmix when it is really melted.", "check_against_measurements": "None of these values has been checked against measurements.", "atoms_in_the_cell": {"O": 54, "Sc": 4, "Si": 24}, "shows_crystalline_order": false, "formation_energy_ev_per_atom": -2.966, "r2scan_gap_ev": 4.339, "hse06_gap_ev": 5.706, "relaxation": {"converged": true, "steps": 16, "energy_change_ev": -0.151, "largest_force_left_ev_per_angstrom": 0.009}, "structure_from_the_learned_potential": {"cubic_cell_side_angstrom": 10.695, "positions_angstrom": {"O": [[10.125, 9.066, 7.45], [9.176, 4.61, 9.028], [3.806, 0.492, 5.538], [1.035, 0.075, 8.604], [7.696, 6.761, 1.439], [2.519, 5.852, 6.964], [2.236, 7.178, 9.663], [9.929, 7.497, 5.248], [5.256, 5.891, 0.66], [5.306, 0.141, 3.325], [10.037, 3.62, 2.736], [0.442, 6.172, 8.288], [2.889, 7.797, 1.444], [7.625, 9.741, 2.963], [6.647, 4.544, 9.609], [2.339, 3.354, 7.757], [2.073, 9.79, 0.02], [5.605, 8.278, 7.484], [3.393, 9.412, 3.494], [7.716, 3.433, 4.77], [9.973, 7.316, 2.499], [3.901, 6.863, 3.805], [7.893, 8.836, 6.271], [8.79, 6.877, 7.736], [10.523, 9.628, 3.791], [2.056, 3.52, 2.646], [8.11, 2.425, 10.03], [0.418, 4.175, 5.981], [2.928, 4.013, 5.223], [1.047, 10.514, 5.995], [5.741, 2.339, 5.638], [0.753, 1.332, 0.427], [7.092, 0.232, 0.567], [9.031, 9.052, 0.844], [4.528, 1.89, 7.806], [4.795, 6.273, 8.833], [9.015, 1.049, 1.638], [6.078, 10.68, 6.687], [2.879, 1.537, 9.701], [4.14, 3.854, 9.67], [5.857, 8.736, 4.775], [5.985, 4.963, 6.135], [1.479, 7.602, 3.768], [1.899, 8.416, 7.414], [4.726, 4.244, 3.568], [6.496, 7.836, 10.128], [9.698, 6.808, 10.414], [3.947, 1.965, 3.494], [7.521, 3.197, 7.504], [6.837, 2.667, 1.713], [1.929, 0.643, 3.619], [5.665, 8.287, 2.057], [10.402, 1.517, 4.324], [4.193, 8.719, 9.782]], "Sc": [[0.517, 2.188, 2.224], [4.389, 5.624, 5.154], [5.996, 2.588, 3.448], [9.779, 3.436, 4.569]], "Si": [[2.935, 7.916, 3.089], [0.89, 9.725, 7.394], [5.301, 7.819, 9.006], [3.621, 0.309, 3.886], [5.172, 5.096, 9.9], [7.864, 3.683, 9.033], [9.207, 8.016, 6.638], [8.246, 10.263, 1.549], [9.135, 7.441, 1.114], [6.047, 9.361, 3.26], [4.968, 1.124, 6.463], [1.845, 6.925, 8.093], [3.272, 3.458, 3.636], [7.735, 1.759, 0.758], [0.607, 0.194, 4.488], [6.785, 3.581, 6.104], [9.659, 6.146, 8.919], [6.329, 9.126, 6.297], [6.223, 7.204, 0.944], [1.643, 0.536, 10.067], [1.898, 4.327, 6.53], [2.833, 8.372, 10.622], [10.62, 7.992, 3.829], [3.456, 2.682, 8.749]]}}, "structure_relaxed_by_dft": {"cubic_cell_side_angstrom": 10.695, "positions_angstrom": {"O": [[10.125, 9.04, 7.514], [9.168, 4.632, 9.067], [3.851, 0.405, 5.607], [1.037, 0.11, 8.575], [7.73, 6.738, 1.48], [2.507, 5.867, 6.994], [2.254, 7.209, 9.642], [10.009, 7.537, 5.255], [5.277, 5.862, 0.657], [5.405, 0.262, 3.428], [9.888, 3.682, 2.716], [0.415, 6.206, 8.281], [2.908, 7.839, 1.409], [7.484, 9.696, 2.93], [6.625, 4.544, 9.559], [2.342, 3.343, 7.73], [2.084, 9.818, 10.676], [5.705, 8.299, 7.528], [3.826, 9.339, 3.408], [7.738, 3.341, 4.78], [10.027, 7.34, 2.505], [3.831, 6.79, 3.773], [7.949, 8.853, 6.224], [8.768, 6.868, 7.714], [10.402, 9.704, 3.797], [1.958, 3.452, 2.73], [8.08, 2.427, 10.047], [0.43, 4.201, 5.96], [2.947, 4.047, 5.233], [0.959, 10.535, 5.993], [5.718, 2.333, 5.684], [0.646, 1.308, 0.388], [7.027, 0.199, 0.521], [9.007, 9.071, 0.879], [4.513, 1.842, 7.86], [4.811, 6.305, 8.838], [8.893, 1.051, 1.674], [6.148, 10.694, 6.727], [2.817, 1.598, 9.748], [4.115, 3.884, 9.642], [5.864, 8.729, 4.829], [6.024, 4.931, 6.107], [1.54, 7.9, 3.742], [1.892, 8.437, 7.403], [4.684, 4.18, 3.525], [6.543, 7.793, 10.151], [9.679, 6.854, 10.414], [3.882, 1.939, 3.584], [7.573, 3.19, 7.502], [6.696, 2.615, 1.679], [2.054, 0.301, 3.646], [5.654, 8.217, 2.05], [10.615, 1.596, 4.17], [4.246, 8.746, 9.79]], "Sc": [[0.359, 2.29, 2.127], [4.461, 5.548, 5.072], [5.964, 2.482, 3.453], [9.8, 3.442, 4.563]], "Si": [[3.005, 7.938, 3.037], [0.874, 9.737, 7.391], [5.355, 7.834, 9.033], [3.702, 0.281, 3.95], [5.16, 5.104, 9.884], [7.864, 3.681, 9.038], [9.238, 8.016, 6.641], [8.145, 10.244, 1.559], [9.143, 7.466, 1.137], [5.882, 9.338, 3.281], [4.996, 1.108, 6.511], [1.825, 6.951, 8.09], [3.212, 3.426, 3.659], [7.634, 1.725, 0.742], [0.65, 0.181, 4.446], [6.815, 3.543, 6.105], [9.636, 6.172, 8.928], [6.387, 9.143, 6.315], [6.257, 7.158, 0.959], [1.592, 0.558, 10.057], [1.897, 4.35, 6.529], [2.858, 8.412, 10.581], [10.632, 8.087, 3.82], [3.432, 2.685, 8.753]]}}, "run_times": ["a learned potential's quench at 7 K/ps in LAMMPS, 4 melts to a run, 4 runs (398 to 400 atoms): 3,763 to 4,886 s each on 4 vCPUs (AMD EPYC).", "a learned potential's quench of 6 small cells in LAMMPS (80 atoms): 263 s on 4 vCPUs (AMD EPYC).", "r²SCAN relaxation, 6 runs (80 to 82 atoms): 25 to 117 s each on 16 vCPUs (AMD EPYC).", "r²SCAN single point, 6 runs (80 to 82 atoms): 6 to 13 s each on 16 vCPUs (AMD EPYC).", "HSE06 single point, 6 runs (80 to 82 atoms): 15 to 21 s each on 16 vCPUs (AMD EPYC)."]}